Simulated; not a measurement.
{"step": "cyclo[CH2CH2CH2CH2CH]* → cyclo[CH2CH2CH2CHCH]* + H*", "face": "NiSi(111)", "method": "r²SCAN+rVV10 single points in two plane-wave PAW programs, our DFT code and VASP 6.6.1 (at 600 eV, mostly on its GW or hard potentials, with real-space projectors and from a rough start in RPBE), on a saddle and the minima on its two sides, as rev-vdW-DF2 made them from a learned potential's path. They share the slab of 90 atoms, the k-mesh and the smearing. Both values are without spin, so that they can be compared. rev-vdW-DF2 found no moment at the saddle, though r²SCAN may have a lower, magnetic state. The minima needn't be the lowest states of the reactants and products, and a star marks what is adsorbed. This tests the programs, and says nothing of the functional's own error.", "bonded": {"before": "C to 1 Si", "top": "C to 1 Si; H to 1 Si", "after": "H to 1 Si"}, "top_above_the_minimum_before_it_eV": {"our DFT code": 1.345, "VASP": 1.336, "difference": "0.009 eV, 0.7% of their mean size"}, "top_above_the_minimum_after_it_eV": {"our DFT code": 0.197, "VASP": 0.191, "difference": "0.006 eV, 3.1% of their mean size"}, "run_times": ["r²SCAN+rVV10 single point on a slab in our DFT code, with a search for lower electronic states, 3 runs (104 atoms): 177 to 222 s each on 16 vCPUs (AMD EPYC)."]}